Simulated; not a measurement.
{"formula": "Ag2Mg3(AsO4)3", "space_group": "C2/c", "property": "Bader charges", "method": {"name": "r²SCAN, with Bader's analysis of the density", "program": "our DFT code", "known_error": "In our tests on over 100 crystals, our DFT code's and VASP's mean charges of an element differed by 0.01 e in the median, and by about 0.3 e at most, in perchlorates, where our DFT code's match a calculation with all the electrons."}, "notes": ["Sites are numbered by element in the order of the structure's list, and are given only where an element's atoms differ by 0.05 e or more.", "A Bader charge is not an oxidation state: in a salt it's usually smaller, and in an alloy it also counts how the atoms share the space.", "Our own script averages the atoms' charges, and gives any maximum of the density on a bond between two like atoms of a non-metal or metalloid to those atoms.", "The remaining notes are on the crystal's structure and ground state.", "r²SCAN can choose the wrong magnetic order, or give one to a crystal that really has none."], "caution": "The crystal's structure or ground state is in some doubt; see the notes after the results.", "values": {"mean_charges_e": {"Ag": 0.82, "Mg": 1.78, "As": 2.85, "O": -1.29}, "charges_of_unlike_sites_e": {"Ag1": 0.62, "Ag2": 1.01, "O1": -1.34, "O2": -1.21, "O3": -1.23, "O4": -1.36, "O5": -1.27, "O6": -1.36}, "mean_basin_volumes_Å3": {"Ag": 19.7, "Mg": 4.8, "As": 7.3, "O": 14.4}}, "structure": {"cell": {"a": 12.275, "b": 13.155, "c": 6.673, "beta": 112.75}, "sites": [["Ag", "4a", 0, 0, 0], ["Ag", "4e", 0, 0.4959, 0.25], ["Mg", "4e", 0, 0.7496, 0.25], ["Mg", "8f", 0.2177, 0.1585, 0.6254], ["As", "4e", 0, 0.2778, 0.25], ["As", "8f", 0.2381, 0.1182, 0.1284], ["O", "8f", 0.0389, 0.2089, 0.4795], ["O", "8f", 0.1048, 0.3659, 0.2578], ["O", "8f", 0.1145, 0.3784, 0.8135], ["O", "8f", 0.162, 0.1685, 0.8811], ["O", "8f", 0.1914, 0.0029, 0.628], ["O", "8f", 0.217, 0.1878, 0.3216]], "relaxed_in": "r²SCAN", "starting_structure": "a guess, made by putting other elements into another crystal's structure, and relaxing or resizing it with learned potentials"}, "ground_state": {"method": "r²SCAN", "program": "our DFT code", "energy_above_hull_meV_per_atom": 0, "magnetic_order": "antiferromagnetic", "kind_of_order_is_decided_in_this_method": false}, "notes_on_the_results": {"notes": ["The remaining notes are on the crystal's structure and ground state.", "The magnetic order is undecided, since the lowest states are too close to rank with confidence.", "Without a U, the gap in r²SCAN of a compound with moments on an open d shell can be several times too narrow."]}, "run_times": {"this_property": ["Our DFT code, r²SCAN single point with Bader charges (40 atoms, 90 k-points, spin-polarised): 1.9 min on 16 vCPUs (AMD EPYC)."]}}